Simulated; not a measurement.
{"material": "Fd-3m Ge(100) on F-43m GaSb(100)", "family": "junctions of semiconductors and insulators", "design": {"substrate": "GaSb", "film": "Ge", "fit": 1}, "method": "One abrupt interface between two stoichiometric slabs in vacuum, at 0 K, with the film strained to the substrate. Indices are on the axes of each space group's standard setting. Each crystal was relaxed beforehand in r²SCAN+rVV10 in VASP. The learned potential PET-MAD ranked its faces and endings, and with D3 chose the arrangement, and but for magnetic metals and some other magnets set the film's thinning and inner displacements and each slab's far face, which DFT holds as they are. r²SCAN+rVV10 in our DFT code (PAW, 480 eV, dipole correction) relaxed up to 6 Å on each side of the interface, and the same atoms of each slab alone, for up to three pairs of endings. The values are those of the pair with the highest work of separation less the cost of its two cuts, which is the potential's less what the bare slabs gain in DFT. Band edges are those of the unstrained bulk crystals in HSE06, plus any spin–orbit shift from r²SCAN in VASP, lined up by the atoms' potentials in each slab's middle, and followed to the interface along any field there.", "check_against_measurements": {"summary": "The valence offsets were compared with published measurements on 103 pairs, whatever face was measured, and the conduction offsets on 40, many of them derived from measured gaps. They were 0.91 and 0.93 eV off (root mean square). Half of the valence offsets were within 0.38 eV, but 19 missed by over 1 eV, and the worst by 3.9 eV. Sorted afterwards, those with a face that is said to be made neutral by a partly filled plane, or with a warning of a field, did no better than predicting no change, and those with a gap of over 6 eV were about 1.2 eV off. The work and the dipole are unchecked. About a fifth of the library was added after this comparison: most of its magnets, ordered alloys and semimetals, every crystal of over 24 atoms, and those with Pr, Nd or a noble gas.", "properties": {"valence offset": {"bar": "missed, with a mean error in a change of 0.92 eV, against a bar of 0.35 and 1.76 for predicting no change", "least_change_taken_as_resolved": "0.95 eV"}, "conduction offset": {"bar": "missed, with a mean error in a change of 0.70 eV, against a bar of 0.35 and 1.42 for predicting no change", "least_change_taken_as_resolved": "0.95 eV"}}}, "known_limit": "Our DFT code often warns that a k-mesh, which is shifted off Γ, lacks the crystal's symmetry. For 107 bulk crystals with that warning, the HSE06 gaps were within 0.1 eV of VASP's. Its effect on the slabs is untested.", "warnings": ["Nothing tests how far the two crystals would react in time, or whether this interface could be grown. Other faces, endings or oxygen contents can give very different values."], "caution": "Some of these results are doubtful; see the notes after them.", "substrate": {"formula": "GaSb", "space_group": "F-43m", "lattice_lengths_A": [6.11, 6.11, 6.11], "face": "(100)", "cells_in_the_ending": 2, "outer_planes_before_relaxing": "Ga, Sb₂ at 1.5 Å", "on_the_relaxed_bare_face": "each element's outermost atom lies at a depth of 0.0 Å for Ga and 0.1 Å for Sb", "hse06_gap_eV": 0.61, "r2scan_rvv10_gap_without_spin_orbit_coupling_eV": 0.49, "spin_orbit_coupling_included": true, "bare_ionisation_energy_eV": 4.34, "bare_electron_affinity_eV": 3.73}, "film": {"formula": "Ge", "space_group": "Fd-3m", "lattice_lengths_A": [5.658, 5.658, 5.658], "face": "(100)", "cells_in_the_ending": 1, "outer_planes_before_relaxing": "Ge, Ge at 1.4 Å, Ge at 2.8 Å", "note": "The lattice lengths are the unstrained crystal's, and the bare levels the strained film's.", "hse06_gap_eV": 0.67, "r2scan_rvv10_gap_without_spin_orbit_coupling_eV": 0.44, "spin_orbit_coupling_included": true, "bare_ionisation_energy_eV": 4.47, "bare_electron_affinity_eV": 3.8}, "fit": "5 cells of Ge(100) on 4 of GaSb(100), with [01-3] along [01-1], in 74.7 Å² and 154 atoms; the film is strained by −3.4% and −3.4% in the plane and +3.1% along its normal", "values": {"valence_offset_eV": 0.3, "conduction_offset_eV": 0.36, "work_of_separation_J_per_m2": 1.37, "shortest_distance_across_A": 2.42, "interface_dipole_eV": 0.43, "alignment": "staggered (type II), with the lower conduction edge in GaSb and the higher valence edge in Ge"}, "standard_errors": {}, "definitions": {"valence_offset_eV": "The film's valence edge less the substrate's.", "conduction_offset_eV": "The film's conduction edge less the substrate's.", "work_of_separation_J_per_m2": "The energy to part the interface into two relaxed slabs, with the film still strained.", "shortest_distance_across_A": "The shortest distance between an atom of the substrate and one of the film.", "interface_dipole_eV": "How far joining raises the film's levels against the substrate's, from where a common vacuum level puts them."}, "search": ["the learned potential PET-MAD, with D3's dispersion, relaxed 32 placings of 2 pairs of endings, and has a work of separation of 1.31 J/m² for this one", "GaSb(100) is made neutral by a partly filled outer plane, and ends, before relaxing and in 2 cells of its face, in Ga, Sb₂ at 1.5 Å", "Ge ends, before relaxing and in one cell of its face, in Ge, Ge at 1.4 Å, Ge at 2.8 Å", "the far face of Ge, away from the interface, is capped with hydrogen, which the count of atoms includes"], "other_endings": ["in the same DFT with GaSb ending in Sb, Ga₂ at 1.5 Å, which ranks 0.15 J/m² behind: valence offset +0.10 eV, conduction offset +0.16 eV, dipole +0.08 eV and work of separation 1.50 J/m², with a bare ionisation energy of 4.49 eV for GaSb and Ge–Ga nearest across (its joined cell's furthest atom, of Sb, moved 1.57 Å; less sure, for a field in a slab, states deep in a bare slab's gap, a rearranged joined cell and a rearranged bare slab)"], "bonding": "shortest distance across 2.42 Å (Ge–Ga, the film's atom first); contacts within 1.17 times their covalent radii and 0.7 Å of both atoms' shortest: Ge–Ga 4.0 per nm² at 2.42–2.57 Å, Ge–Sb 4.0 per nm² at 2.71–2.83 Å", "structure": {"cell_A": [[0.0, 8.64, 0.0], [-8.64, 0.0, 0.0], [0.0, 0.0, 60.48]], "symbols": "Ga Sb Sb Ga Ga Sb Sb Ga Ga Sb Sb Ga Ga Sb Sb Ga Ga Sb Sb Ga Ga Sb Sb Ga Ga Sb Sb Ga Ga Sb Sb Ga Ga Sb Sb Ga Ga Sb Sb Ga Ga Sb Sb Ga Ga Sb Sb Ga Ga Sb Sb Ga Ga Sb Sb Ga Ga Sb Sb Ga Ga Sb Sb Ga Ge Ge Ge Ge Ge Ge Ge Ge Ge Ge Ge Ge Ge Ge Ge Ge H H Ge Ge Ge Ge Ge Ge Ge Ge Ge Ge Ge Ge Ge Ge Ge Ge H H Ge Ge Ge Ge Ge Ge Ge Ge Ge Ge Ge Ge Ge Ge Ge Ge H H Ge Ge Ge Ge Ge Ge Ge Ge Ge Ge Ge Ge Ge Ge Ge Ge H H Ge Ge Ge Ge Ge Ge Ge Ge Ge Ge Ge Ge Ge Ge Ge Ge H H", "substrate_atoms": 64, "positions_from_the_learned_potential_A": [[-4.31, 4.32, 6.79], [-6.8, 4.32, 6.91], [-1.82, 4.32, 6.9], [-2.16, 6.48, 8.51], [-2.16, 2.16, 8.51], [-8.64, 2.15, 10.08], [-0.0, 6.49, 10.08], [-0.0, 0.0, 11.6], [-0.0, 4.32, 11.6], [-6.48, 4.32, 13.13], [-2.16, 4.32, 13.13], [-6.48, 2.16, 14.66], [-6.48, 6.48, 14.66], [-0.0, 2.16, 16.19], [-0.0, 6.48, 16.19], [-4.32, 4.32, 17.71], [0.0, 4.32, 17.71], [-6.48, 4.32, 19.24], [-2.16, 4.32, 19.24], [-6.48, 2.16, 20.77], [-2.16, 2.16, 20.77], [0.0, 2.16, 22.3], [-0.0, 6.48, 22.3], [-4.32, 4.32, 23.82], [0.0, 4.32, 23.82], [-6.52, 4.3, 25.32], [-2.13, 4.33, 25.38], [-2.3, 6.47, 26.99], [-2.15, 2.12, 26.86], [-8.35, 1.66, 28.46], [-0.1, 6.43, 28.51], [-0.58, 3.95, 29.16], [-8.63, 8.64, 6.79], [-2.48, 0.0, 6.91], [-6.14, 8.64, 6.9], [-6.48, 2.16, 8.51], [-6.48, 6.48, 8.51], [-4.32, 6.47, 10.08], [-4.32, 2.17, 10.08], [-4.32, 4.32, 11.6], [-4.32, 0.0, 11.6], [-2.16, 0.0, 13.13], [-6.48, 0.0, 13.13], [-2.16, 6.48, 14.66], [-2.16, 2.16, 14.66], [-4.32, 6.48, 16.19], [-4.32, 2.16, 16.19], [0.0, 0.0, 17.71], [-4.32, 0.0, 17.71], [-2.16, 8.64, 19.24], [-6.48, 0.0, 19.24], [-2.16, 6.48, 20.77], [-6.48, 6.48, 20.77], [-4.32, 6.48, 22.3], [-4.32, 2.16, 22.3], [0.0, 0.0, 23.82], [-4.32, 0.0, 23.82], [-2.16, 8.59, 25.38], [-6.47, 8.61, 25.35], [-6.34, 2.16, 26.83], [-6.56, 6.43, 26.87], [-4.54, 6.54, 28.54], [-4.23, 2.65, 28.29], [-4.56, 0.4, 29.49], [-1.62, 7.89, 52.73], [-0.75, 0.97, 51.3], [-7.66, 0.11, 49.85], [-8.53, 7.03, 48.4], [-1.61, 7.89, 46.94], [-2.48, 6.17, 45.48], [-0.75, 5.3, 44.02], [-8.53, 7.03, 42.56], [-1.61, 7.89, 41.1], [-0.75, 0.98, 39.65], [-7.66, 0.12, 38.19], [-8.53, 7.03, 36.73], [-1.58, 7.98, 35.31], [-0.69, 1.08, 33.84], [-7.72, 0.12, 32.3], [-0.62, 7.34, 31.02], [-0.58, 7.37, 53.69], [-2.68, 8.43, 53.67], [-3.35, 4.43, 52.73], [-2.48, 6.16, 51.3], [-0.75, 5.3, 49.85], [-1.61, 3.57, 48.4], [-3.34, 4.44, 46.94], [-4.21, 2.71, 45.48], [-2.48, 1.85, 44.02], [-1.61, 3.57, 42.56], [-3.34, 4.44, 41.1], [-2.48, 6.17, 39.65], [-0.75, 5.3, 38.19], [-1.61, 3.57, 36.73], [-3.39, 4.36, 35.3], [-2.47, 6.16, 34.03], [-0.87, 5.35, 32.43], [-2.16, 3.89, 30.99], [-2.31, 3.91, 53.69], [-4.4, 4.97, 53.67], [-6.81, 6.16, 52.73], [-5.93, 7.89, 51.3], [-4.2, 7.02, 49.85], [-5.07, 5.3, 48.4], [-6.8, 6.17, 46.94], [-7.66, 4.44, 45.48], [-5.93, 3.57, 44.02], [-5.07, 5.3, 42.56], [-6.8, 6.17, 41.1], [-5.93, 7.89, 39.65], [-4.21, 7.03, 38.19], [-5.07, 5.3, 36.73], [-6.8, 6.13, 35.23], [-5.98, 7.85, 33.75], [-4.1, 6.97, 32.49], [-4.38, 5.1, 30.9], [-5.76, 5.64, 53.69], [-7.86, 6.7, 53.67], [-8.54, 2.7, 52.73], [-7.66, 4.43, 51.3], [-5.93, 3.57, 49.85], [-6.8, 1.84, 48.4], [-8.53, 2.71, 46.94], [-0.75, 0.98, 45.48], [-7.66, 0.12, 44.02], [-6.8, 1.85, 42.56], [-8.53, 2.71, 41.1], [-7.66, 4.44, 39.65], [-5.93, 3.57, 38.19], [-6.8, 1.85, 36.73], [-8.46, 2.8, 35.26], [-7.61, 4.44, 33.64], [-5.93, 3.49, 32.06], [-6.58, 1.48, 30.67], [-7.49, 2.19, 53.69], [-0.95, 3.24, 53.67], [-5.08, 0.98, 52.73], [-4.21, 2.7, 51.3], [-2.48, 1.84, 49.85], [-3.34, 0.11, 48.4], [-5.07, 0.98, 46.94], [-5.93, 7.89, 45.48], [-4.21, 7.03, 44.02], [-3.34, 0.12, 42.56], [-5.07, 0.98, 41.1], [-4.21, 2.71, 39.65], [-2.48, 1.85, 38.19], [-3.34, 0.12, 36.73], [-5.11, 0.94, 35.24], [-4.3, 2.68, 33.76], [-2.45, 1.9, 32.4], [-2.84, 8.54, 31.12], [-4.03, 0.46, 53.69], [-6.13, 1.51, 53.67]], "relaxed_positions_A": [[-4.31, 4.32, 6.79], [-6.8, 4.32, 6.91], [-1.82, 4.32, 6.9], [-2.16, 6.48, 8.51], [-2.16, 2.16, 8.51], [-8.64, 2.15, 10.08], [-0.0, 6.49, 10.08], [0.0, 0.0, 11.6], [0.0, 4.32, 11.6], [-6.48, 4.32, 13.13], [-2.16, 4.32, 13.13], [-6.48, 2.16, 14.66], [-6.48, 6.48, 14.66], [0.0, 2.16, 16.19], [0.0, 6.48, 16.19], [-4.32, 4.32, 17.71], [0.0, 4.32, 17.71], [-6.48, 4.32, 19.24], [-2.16, 4.32, 19.24], [-6.48, 2.16, 20.77], [-2.16, 2.16, 20.77], [0.0, 2.16, 22.3], [0.0, 6.48, 22.3], [-4.32, 4.32, 23.82], [0.0, 4.32, 23.82], [-6.52, 4.3, 25.32], [-2.12, 4.34, 25.38], [-2.32, 6.47, 27.02], [-2.17, 2.1, 26.85], [-8.32, 1.7, 28.51], [-0.12, 6.5, 28.53], [-0.61, 4.0, 29.19], [-8.63, 8.64, 6.79], [-2.48, 0.0, 6.91], [-6.14, 8.64, 6.9], [-6.48, 2.16, 8.51], [-6.48, 6.48, 8.51], [-4.32, 6.47, 10.08], [-4.32, 2.17, 10.08], [-4.32, 4.32, 11.6], [-4.32, 0.0, 11.6], [-2.16, 0.0, 13.13], [-6.48, 0.0, 13.13], [-2.16, 6.48, 14.66], [-2.16, 2.16, 14.66], [-4.32, 6.48, 16.19], [-4.32, 2.16, 16.19], [0.0, 0.0, 17.71], [-4.32, 0.0, 17.71], [-2.16, 8.64, 19.24], [-6.48, 0.0, 19.24], [-2.16, 6.48, 20.77], [-6.48, 6.48, 20.77], [-4.32, 6.48, 22.3], [-4.32, 2.16, 22.3], [0.0, 0.0, 23.82], [-4.32, 0.0, 23.82], [-2.16, 8.57, 25.37], [-6.47, 8.61, 25.36], [-6.32, 2.16, 26.82], [-6.58, 6.42, 26.9], [-4.55, 6.51, 28.56], [-4.22, 2.65, 28.32], [-4.57, 0.37, 29.5], [-1.63, 7.89, 52.7], [-0.76, 0.98, 51.28], [-7.67, 0.12, 49.83], [-8.54, 7.03, 48.38], [-1.62, 7.9, 46.92], [-2.49, 6.17, 45.46], [-0.76, 5.31, 44.0], [-8.53, 7.04, 42.54], [-1.62, 7.9, 41.08], [-0.76, 0.99, 39.62], [-7.67, 0.12, 38.16], [-8.53, 7.04, 36.71], [-1.59, 7.97, 35.29], [-0.71, 1.09, 33.86], [-7.75, 0.12, 32.32], [-0.65, 7.35, 31.05], [-0.59, 7.38, 53.67], [-2.68, 8.43, 53.65], [-3.36, 4.44, 52.7], [-2.49, 6.16, 51.28], [-0.76, 5.3, 49.83], [-1.62, 3.58, 48.38], [-3.35, 4.44, 46.92], [-4.21, 2.72, 45.46], [-2.49, 1.85, 44.0], [-1.62, 3.58, 42.54], [-3.35, 4.44, 41.08], [-2.49, 6.17, 39.62], [-0.76, 5.31, 38.16], [-1.62, 3.58, 36.71], [-3.4, 4.36, 35.28], [-2.49, 6.16, 34.01], [-0.88, 5.34, 32.43], [-2.19, 3.87, 31.02], [-2.31, 3.92, 53.67], [-4.41, 4.98, 53.65], [-6.82, 6.17, 52.7], [-5.94, 7.89, 51.28], [-4.21, 7.03, 49.83], [-5.08, 5.3, 48.38], [-6.81, 6.17, 46.92], [-7.67, 4.44, 45.46], [-5.94, 3.58, 44.0], [-5.08, 5.31, 42.54], [-6.81, 6.17, 41.08], [-5.94, 7.9, 39.62], [-4.21, 7.04, 38.16], [-5.08, 5.31, 36.71], [-6.81, 6.14, 35.22], [-5.99, 7.86, 33.75], [-4.12, 6.99, 32.49], [-4.38, 5.11, 30.93], [-5.77, 5.65, 53.67], [-7.87, 6.7, 53.65], [-8.54, 2.71, 52.7], [-7.67, 4.44, 51.28], [-5.94, 3.57, 49.83], [-6.81, 1.85, 48.38], [-8.53, 2.72, 46.92], [-0.76, 0.99, 45.46], [-7.67, 0.12, 44.0], [-6.81, 1.85, 42.54], [-8.53, 2.72, 41.08], [-7.67, 4.44, 39.62], [-5.94, 3.58, 38.16], [-6.81, 1.85, 36.71], [-8.47, 2.81, 35.25], [-7.61, 4.45, 33.64], [-5.94, 3.5, 32.05], [-6.56, 1.46, 30.71], [-7.5, 2.19, 53.67], [-0.96, 3.25, 53.65], [-5.09, 0.98, 52.7], [-4.21, 2.71, 51.28], [-2.48, 1.85, 49.83], [-3.35, 0.12, 48.38], [-5.08, 0.99, 46.92], [-5.94, 7.9, 45.46], [-4.21, 7.04, 44.0], [-3.35, 0.12, 42.54], [-5.08, 0.99, 41.08], [-4.21, 2.72, 39.62], [-2.49, 1.85, 38.16], [-3.35, 0.12, 36.71], [-5.12, 0.94, 35.23], [-4.32, 2.68, 33.76], [-2.47, 1.9, 32.43], [-2.86, 8.56, 31.15], [-4.04, 0.46, 53.67], [-6.14, 1.52, 53.65]], "largest_force_eV_per_A": 0.012}, "notes_on_the_results": {"warnings": ["GaSb's bare levels, and so the dipole, are those of its partly filled plane, and may be far from a real surface's. So may the line-up, where the crystals hardly bond.", "Alone, the slab of Ge has states deep in its gap, as a face that isn't fully reconstructed does. Its bare levels, the dipole and the work may therefore be far from a real surface's, and so may the line-up where the crystals hardly bond.", "Alone, the slab of GaSb has rearranged, moving an atom of Ga by 1.3 Å. Its bare levels are that slab's, and the work is measured against it.", "Alone, the slab of Ge has rearranged, moving an atom of Ge by 1.2 Å. Its bare levels are that slab's, and the work is measured against it."]}, "run_times": ["structure search with the learned potential PET-MAD and D3 (154 atoms): 208 s on 16 vCPUs (Intel Xeon).", "r²SCAN+rVV10 potentials and edges of a bulk crystal in our DFT code, 2 runs (2 atoms): 3 to 4 s each on 16 vCPUs (AMD EPYC).", "HSE06 band edges of a bulk crystal in our DFT code, 2 runs (2 atoms): 4 to 8 s each on 16 vCPUs (AMD EPYC).", "r²SCAN+rVV10 relaxation of a slab in our DFT code, 5 runs (64 to 154 atoms): 66 to 559 s each on 16 vCPUs (AMD EPYC).", "r²SCAN+rVV10 single point of a slab in our DFT code, 2 runs (154 atoms): 266 to 303 s each on 60 vCPUs (Intel Xeon).", "r²SCAN+rVV10 single point of a slab in our DFT code, 3 runs (64 to 90 atoms): 101 to 151 s each on 16 vCPUs (AMD EPYC)."]}